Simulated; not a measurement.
{"series": "Ordered monolayers: R = octyl; bare Co(0001); 4.76 molecules per nm²", "what_changes": "the head", "about": "These values are gathered from the members' own records, and the series may have further members that aren't given here. A pair of members is compared in the methods that have both. The methods disagree on it if two put it in opposite orders, each by more than any stated margin, and it's otherwise too close to tell if one is within that margin. Signs are counted likewise. A percentage is null where the mean size is within the margin. Agreement between methods doesn't show that they're right.", "quantities": [{"quantity": "the energy of the equation, per molecule, in eV", "methods_and_checks": ["Plane-wave PAW DFT in VASP 6.6.1, at 0 K with no vibrations. rev-vdW-DF2 relaxed the structures, and r²SCAN+rVV10, optB88-vdW and BEEF-vdW are single points on those. These calculations missed our marks against measured monolayers, as their changes of work function are off by 69 to 87%, mostly too negative, and their energies are unchecked. A second, harder search of 55 random layers found a packing over 0.1 eV lower for 3 of them, by up to 0.3 eV (16%). It moved their changes of work function, which depend strongly on the packing, by about 0.14 eV (12%) on average, and by up to 1.6 eV."], "members": [{"member": "R–COOH → RCOO* + ½ H₂", "rev-vdW-DF2": -1.64, "r²SCAN+rVV10": -1.71, "optB88-vdW": -2.02, "BEEF-vdW": -1.23}, {"member": "R–C≡CH → RCC* + ½ H₂", "rev-vdW-DF2": -2.66, "r²SCAN+rVV10": -2.56, "optB88-vdW": -2.74, "BEEF-vdW": -1.72}, {"member": "R–NH₂ → RNH₂*", "rev-vdW-DF2": -1.37, "r²SCAN+rVV10": -1.39, "optB88-vdW": -1.64, "BEEF-vdW": -0.86}, {"member": "R–OH → RO* + ½ H₂", "rev-vdW-DF2": -1.35, "r²SCAN+rVV10": -1.42, "optB88-vdW": -1.66, "BEEF-vdW": -0.85}, {"member": "R–PO(OH)₂ → RPO₃* + H₂", "rev-vdW-DF2": -2.01, "r²SCAN+rVV10": -2.54, "optB88-vdW": -2.45, "BEEF-vdW": -1.34}, {"member": "R–PO(OH)₂ → RPO₃H* + ½ H₂", "rev-vdW-DF2": -2.32, "r²SCAN+rVV10": -2.48, "optB88-vdW": -2.69, "BEEF-vdW": -1.72}, {"member": "R–SH → RS* + ½ H₂", "rev-vdW-DF2": -2.31, "r²SCAN+rVV10": -2.3, "optB88-vdW": -2.52, "BEEF-vdW": -1.65}, {"member": "R–SO₃H → RSO₃* + ½ H₂", "rev-vdW-DF2": -1.88, "r²SCAN+rVV10": -2.02, "optB88-vdW": -2.32, "BEEF-vdW": -1.33}], "agreement": {"margin": 0.1, "all methods": {"on_each_member's_sign": {"agree": 8, "disagree": 0}, "on_each_pair's_order": {"agree": 19, "disagree": 1, "too_close_to_tell": 8}}, "r²SCAN+rVV10 against rev-vdW-DF2": {"on_each_member's_sign": {"agree": 8, "disagree": 0}, "on_each_pair's_order": {"agree": 22, "disagree": 1, "too_close_to_tell": 5}, "mean_difference": -0.11, "mean_absolute_difference_as_percent_of_the_mean_size": 7.1, "mean_absolute_difference_in_changes_between_members_as_percent_of_their_mean_size": 35.0}, "optB88-vdW against rev-vdW-DF2": {"on_each_member's_sign": {"agree": 8, "disagree": 0}, "on_each_pair's_order": {"agree": 24, "disagree": 0, "too_close_to_tell": 4}, "mean_difference": -0.312, "mean_absolute_difference_as_percent_of_the_mean_size": 16.1, "mean_absolute_difference_in_changes_between_members_as_percent_of_their_mean_size": 25.3}, "BEEF-vdW against rev-vdW-DF2": {"on_each_member's_sign": {"agree": 8, "disagree": 0}, "on_each_pair's_order": {"agree": 22, "disagree": 0, "too_close_to_tell": 6}, "mean_difference": 0.605, "mean_absolute_difference_as_percent_of_the_mean_size": 31.1, "mean_absolute_difference_in_changes_between_members_as_percent_of_their_mean_size": 31.5}}}, {"quantity": "the change of work function, in eV", "methods_and_checks": ["Plane-wave PAW DFT in VASP 6.6.1, at 0 K with no vibrations. rev-vdW-DF2 relaxed the structures, and r²SCAN+rVV10, optB88-vdW and BEEF-vdW are single points on those. These calculations missed our marks against measured monolayers, as their changes of work function are off by 69 to 87%, mostly too negative, and their energies are unchecked. A second, harder search of 55 random layers found a packing over 0.1 eV lower for 3 of them, by up to 0.3 eV (16%). It moved their changes of work function, which depend strongly on the packing, by about 0.14 eV (12%) on average, and by up to 1.6 eV."], "members": [{"member": "R–COOH → RCOO* + ½ H₂", "rev-vdW-DF2": -1.68, "r²SCAN+rVV10": -1.7, "optB88-vdW": -1.61, "BEEF-vdW": -1.48}, {"member": "R–C≡CH → RCC* + ½ H₂", "rev-vdW-DF2": -1.36, "r²SCAN+rVV10": -1.43, "optB88-vdW": -1.31, "BEEF-vdW": -1.17}, {"member": "R–NH₂ → RNH₂*", "rev-vdW-DF2": -2.98, "r²SCAN+rVV10": -3.1, "optB88-vdW": -2.97, "BEEF-vdW": -2.9}, {"member": "R–OH → RO* + ½ H₂", "rev-vdW-DF2": -2.07, "r²SCAN+rVV10": -2.12, "optB88-vdW": -2.03, "BEEF-vdW": -1.91}, {"member": "R–PO(OH)₂ → RPO₃* + H₂", "rev-vdW-DF2": -1.85, "r²SCAN+rVV10": -1.89, "optB88-vdW": -1.77, "BEEF-vdW": -1.59}, {"member": "R–PO(OH)₂ → RPO₃H* + ½ H₂", "rev-vdW-DF2": -1.71, "r²SCAN+rVV10": -1.73, "optB88-vdW": -1.66, "BEEF-vdW": -1.51}, {"member": "R–SH → RS* + ½ H₂", "rev-vdW-DF2": -1.89, "r²SCAN+rVV10": -1.96, "optB88-vdW": -1.84, "BEEF-vdW": -1.71}, {"member": "R–SO₃H → RSO₃* + ½ H₂", "rev-vdW-DF2": -0.82, "r²SCAN+rVV10": -0.8, "optB88-vdW": -0.76, "BEEF-vdW": -0.61}], "agreement": {"margin": 0.3, "all methods": {"on_each_member's_sign": {"agree": 8, "disagree": 0}, "on_each_pair's_order": {"agree": 18, "disagree": 0, "too_close_to_tell": 10}}, "r²SCAN+rVV10 against rev-vdW-DF2": {"on_each_member's_sign": {"agree": 8, "disagree": 0}, "on_each_pair's_order": {"agree": 18, "disagree": 0, "too_close_to_tell": 10}, "mean_difference": -0.0463, "mean_absolute_difference_as_percent_of_the_mean_size": 2.9, "mean_absolute_difference_in_changes_between_members_as_percent_of_their_mean_size": 7.2}, "optB88-vdW against rev-vdW-DF2": {"on_each_member's_sign": {"agree": 8, "disagree": 0}, "on_each_pair's_order": {"agree": 19, "disagree": 0, "too_close_to_tell": 9}, "mean_difference": 0.0512, "mean_absolute_difference_as_percent_of_the_mean_size": 2.9, "mean_absolute_difference_in_changes_between_members_as_percent_of_their_mean_size": 3.4}, "BEEF-vdW against rev-vdW-DF2": {"on_each_member's_sign": {"agree": 8, "disagree": 0}, "on_each_pair's_order": {"agree": 20, "disagree": 0, "too_close_to_tell": 8}, "mean_difference": 0.185, "mean_absolute_difference_as_percent_of_the_mean_size": 10.3, "mean_absolute_difference_in_changes_between_members_as_percent_of_their_mean_size": 8.1}}}]}